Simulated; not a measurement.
{"formula": "AuAl5S8", "space_group": "F-43m", "property": "elastic stiffness", "method": {"name": "r²SCAN, from the stresses under strains of about 1% with the atoms relaxed, at 0 K", "program": "dft", "known_error": "In our tests of r²SCAN on semiconductors and insulators without moments, the bulk modulus was typically 6% from the measured one (167 crystals), and the shear modulus 4%, mostly too high (57)."}, "notes": ["The constants are the independent ones, in Voigt's notation.", "The first three moduli are a polycrystal's, as Hill's means of Reuss's and Voigt's bounds, and they give the sound speeds and the Debye temperature. The hydrostatic bulk modulus is a single crystal's, in the limit of zero pressure. The minimum conductivity is Cahill's estimate of what vibrations alone would carry in the same solid fully disordered, at high temperature, and isn't the crystal's.", "An elastically stable crystal can still have unstable vibrations.", "The values leave out spin–orbit coupling.", "The remaining notes are on the crystal's structure and ground state.", "The gap in r²SCAN is typically 20 to 30% too narrow, by our tests."], "values": {"bulk_modulus_GPa": 96.4, "shear_modulus_GPa": 37.8, "young_modulus_GPa": 100, "poisson_ratio": 0.33, "elastically_stable": true, "elastic_constants_GPa": {"C11": 126, "C12": 81.8, "C44": 54.5}, "density_g_per_cm3": 3.79, "hydrostatic_bulk_modulus_GPa": 96.4, "bulk_modulus_bounds_GPa": [96.4, 96.4], "shear_modulus_bounds_GPa": [34.2, 41.5], "universal_anisotropy_index": 1.1, "bulk_over_shear_modulus": 2.55, "young_moduli_along_x_y_z_GPa": [61.1, 61.1, 61.1], "linear_compressibilities_along_x_y_z_per_TPa": [3.46, 3.46, 3.46], "longitudinal_sound_speed_km_per_s": 6.22, "transverse_sound_speed_km_per_s": 3.16, "mean_sound_speed_km_per_s": 3.54, "debye_temperature_K": 399, "minimum_lattice_thermal_conductivity_W_per_m_K": 1.0}, "structure": {"cell": {"a": 10.101}, "sites": [["Au", "4a", 0, 0, 0], ["Al", "4c", 0.25, 0.25, 0.25], ["Al", "16e", 0.6311, 0.6311, 0.6311], ["S", "16e", 0.3832, 0.3832, 0.3832], ["S", "16e", 0.8633, 0.8633, 0.8633]], "relaxed_in": "r²SCAN", "starting_structure": "a guess, made by putting other elements into another crystal's structure, and relaxing or resizing it with learned potentials"}, "ground_state": {"method": "r²SCAN", "program": "dft", "energy_above_hull_meV_per_atom": 51, "magnetic_order": "none"}, "run_times": {"this_property": ["r²SCAN relaxation in a fixed cell for the elastic constants, 2 runs (14 atoms, 4×4×4 k-mesh, 4 steps): 11 to 13 s each on 16 vCPUs (AMD EPYC).", "r²SCAN relaxation in a fixed cell for the elastic constants (14 atoms, 4×4×4 k-mesh, 3 steps): 11 s on 4 vCPUs (AMD EPYC).", "Together these used 7.1 vCPU-minutes."]}}